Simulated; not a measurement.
{"material": "Pm-3m ScPt₃(100) on Fd-3m MgIn₂S₄(100)", "family": "metals on semiconductors and insulators", "design": {"substrate": "MgIn2S4", "film": "ScPt3", "fit": 1}, "method": "One abrupt interface between two stoichiometric slabs in vacuum, at 0 K, with the film strained to the substrate. Indices are on the axes of each space group's standard setting. Each crystal was relaxed beforehand in r²SCAN+rVV10 in VASP. The learned potential PET-MAD ranked its faces and endings, and with D3 chose the arrangement, and but for magnetic metals and some other magnets set the film's thinning and inner displacements and each slab's far face, which DFT holds as they are. r²SCAN+rVV10 in our DFT code (PAW, 480 eV, dipole correction) relaxed up to 6 Å on each side of the interface, and the same atoms of each slab alone, for up to three pairs of endings. The values are those of the pair with the highest work of separation less the cost of its two cuts, which is the potential's less what the bare slabs gain in DFT. Band edges are those of the unstrained bulk crystals in HSE06, plus any spin–orbit shift from r²SCAN in VASP, lined up by the atoms' potentials in each slab's middle, and followed to the interface along any field there.", "check_against_measurements": {"summary": "The barriers were compared with published measurements on 249 pairs, whatever face was measured and with a pair's two barriers related by its measured gap, and were 0.45 eV off for electrons and 0.53 for holes (root mean square), with the largest misses on wide gaps. Their differences between two substrates under one metal beat predicting none, though for electrons only narrowly without the gaps of over 5 eV, but those between two metals on one substrate didn't: they were 0.44 eV off against 0.38, though 70% of those measured at 0.2 eV or more had the right sign. The works were compared with those of 62 pairs, mostly from liquid drops on ceramics or glass and then raised by 28% (the median by which the solid metals' calculated surface energies exceed their liquids' measured surface tensions), and were 0.76 J/m² too high on average, most of all on nitrides, SiC and diamond, and their differences were worse than predicting none (1.04 against 0.54 J/m²). The dipole is unchecked. Where two metals' barriers were calculated to differ by 0.65 eV or more, the measured difference was typically a third of that, so a ranking of metals is the calculation's, and may not hold in real contacts. The 25 electron barriers that were calculated at 0.6 eV or less, with 1.5 eV or more for holes, were 0.5 eV too low on average. About a fifth of the library was added after this comparison: most of its magnets, ordered alloys and semimetals, every crystal of over 24 atoms, and those with Pr, Nd or a noble gas. Eleven electron barriers with those metals, seven of them Cr's, were then 0.77 eV off, or 0.43 without Cr on BN, which was 2.2 eV too low. Three more were stopped unfinished.", "properties": {"electron barrier": {"bar": "missed, with an error in a change of substrate of 0.63 eV, against a bar of 0.40 and 1.31 for predicting no change", "least_change_taken_as_resolved": "0.65 eV"}, "hole barrier": {"bar": "missed, with an error in a change of substrate of 0.80 eV, against a bar of 0.40 and 1.71 for predicting no change", "least_change_taken_as_resolved": "0.8 eV"}}, "failed": {"a barrier's change between two metals on one substrate": "an error of 0.44 eV, against a bar of 0.40 and 0.38 for predicting no change", "work of separation": "an error in a change of 1.04 J/m², against a bar of 0.45 and 0.54 for predicting no change"}}, "known_limit": "Against measurements of liquid metals on crystals with a gap, this method's works of separation did worse than predicting no change. They are those of ideal, clean faces, and can be many times the measured ones, above all on diamond, SiC and nitrides. Our DFT code often warns that a k-mesh, which is shifted off Γ, lacks the crystal's symmetry. For 107 bulk crystals with that warning, the HSE06 gaps were within 0.1 eV of VASP's. Its effect on the slabs is untested.", "warnings": ["Nothing tests how far the two crystals would react in time, or whether this interface could be grown. Other faces, endings or oxygen contents can give very different values."], "caution": "Some of these results are doubtful; see the notes after them.", "substrate": {"formula": "MgIn2S4", "space_group": "Fd-3m", "lattice_lengths_A": [10.764, 10.764, 10.764], "face": "(100)", "cells_in_the_ending": 1, "outer_planes_before_relaxing": "InS₂, Mg at 1.4 Å, In₂S₄ at 2.8 Å (the cut goes through a plane of In₂S₄, and leaves it partly filled, with InS₂)", "on_the_relaxed_bare_face": "each element's outermost atom lies at a depth of 0.0 Å for S, 0.7 Å for In and 1.6 Å for Mg", "hse06_gap_eV": 2.73, "r2scan_rvv10_gap_without_spin_orbit_coupling_eV": 2.16, "spin_orbit_coupling_included": true, "bare_ionisation_energy_eV": 8.5, "bare_electron_affinity_eV": 5.77}, "film": {"formula": "ScPt3", "space_group": "Pm-3m", "lattice_lengths_A": [3.973, 3.973, 3.973], "face": "(100)", "cells_in_the_ending": 1, "outer_planes_before_relaxing": "ScPt, Pt₂ at 2.0 Å", "on_the_relaxed_bare_face": "each element's outermost atom lies at a depth of 0.0 Å for Sc and 0.1 Å for Pt", "note": "The lattice lengths are the unstrained crystal's, and the bare levels the strained film's.", "bare_work_function_eV": 4.71}, "fit": "4 cells of ScPt₃(100) on 1 of MgIn₂S₄(100), with [001] along [011], in 57.9 Å² and 97 atoms; the film is strained by −4.2% and −4.2% in the plane and +4.5% along its normal", "values": {"electron_barrier_eV": 0.33, "hole_barrier_eV": 2.39, "work_of_separation_J_per_m2": 2.03, "shortest_distance_across_A": 2.4, "interface_dipole_eV": -1.39}, "standard_errors": {"work_of_separation_J_per_m2": 0.02, "electron_barrier_eV": 0.05, "hole_barrier_eV": 0.05, "interface_dipole_eV": 0.2, "shortest_distance_across_A": 0.07}, "definitions": {"electron_barrier_eV": "The substrate's conduction edge less the Fermi level.", "hole_barrier_eV": "The Fermi level less the substrate's valence edge.", "work_of_separation_J_per_m2": "The energy to part the interface into two relaxed slabs, with the film still strained.", "shortest_distance_across_A": "The shortest distance between an atom of the substrate and one of the film.", "interface_dipole_eV": "How far joining raises the film's levels against the substrate's, from where a common vacuum level puts them.", "standard_errors": "Rough allowances for tied endings, a field in a slab, charge in r²SCAN's bands or a semimetal's gap on the k-mesh. They aren't statistical, and leave out the method's own error."}, "search": ["the learned potential PET-MAD, with D3's dispersion, relaxed 32 placings of 2 pairs of endings, and has a work of separation of 1.86 J/m² for this one", "MgIn₂S₄ ends, before relaxing and in one cell of its face, in InS₂, Mg at 1.4 Å, In₂S₄ at 2.8 Å (the cut goes through a plane of In₂S₄, and leaves it partly filled, with InS₂)", "ScPt₃ ends, before relaxing and in one cell of its face, in ScPt, Pt₂ at 2.0 Å"], "other_endings": ["in the same DFT with ScPt₃ ending in Pt₂, ScPt at 2.0 Å, which ranks 0.05 J/m² behind: electron barrier 0.43 eV, hole barrier 2.30 eV, dipole −0.98 eV and work of separation 1.99 J/m², with a bare work function of 5.22 eV for ScPt₃ and Pt–S nearest across (its joined cell's furthest atom, of In, moved 0.88 Å; less sure, for states deep in a bare slab's gap and a rearranged bare slab)", "another pair of endings ties with the first, in this ranking or in the potential's alone, so its values could have come first"], "bonding": "shortest distance across 2.40 Å (Pt–S, the film's atom first); contacts within 1.17 times their covalent radii and 0.7 Å of both atoms' shortest: Pt–S 6.9 per nm² at 2.40–2.48 Å, Sc–S 6.9 per nm² at 2.54–2.55 Å, Pt–In 1.7 per nm² at 2.71 Å, Pt–Mg 1.7 per nm² at 2.93 Å", "structure": {"cell_A": [[7.612, 0.0, 0.0], [0.0, 7.612, 0.0], [0.0, 0.0, 44.8]], "symbols": "S In S Mg S S In In S S Mg S S In In S S Mg S S In In S S Mg S S In In S S Mg S S In In S S Mg S S In In S S Mg S In S Pt Pt Sc Pt Pt Pt Sc Pt Pt Pt Sc Pt Pt Pt Sc Pt Pt Pt Sc Pt Pt Pt Sc Pt Pt Pt Sc Pt Pt Pt Sc Pt Pt Pt Sc Pt Pt Pt Sc Pt Pt Pt Sc Pt Pt Pt Sc Pt", "substrate_atoms": 49, "positions_from_the_learned_potential_A": [[5.64, 0.52, 6.77], [3.84, 1.77, 7.54], [2.02, 3.24, 7.22], [6.57, 0.06, 8.91], [3.93, 5.58, 9.66], [3.9, 1.94, 10.08], [1.96, 3.84, 9.66], [5.65, 3.88, 10.27], [7.51, 2.09, 10.02], [7.6, 5.63, 9.91], [3.84, 7.39, 11.32], [5.9, 3.85, 12.75], [1.86, 3.84, 12.4], [0.11, 5.74, 12.6], [0.07, 1.94, 12.61], [1.84, 0.02, 12.69], [5.88, 7.59, 12.68], [3.81, 3.81, 13.96], [0.0, 1.8, 15.23], [0.0, 5.81, 15.23], [5.71, -0.0, 15.3], [1.9, -0.0, 15.3], [3.81, 5.81, 15.38], [3.81, 1.8, 15.38], [7.61, 3.81, 16.65], [2.01, -0.0, 17.92], [5.61, -0.0, 17.92], [3.81, 1.9, 17.99], [3.81, 5.71, 17.99], [5.61, 3.81, 18.07], [2.01, 3.81, 18.07], [0.0, 0.0, 19.34], [3.81, 5.63, 20.66], [3.81, 2.04, 20.64], [1.9, 3.85, 20.66], [5.71, 3.85, 20.66], [7.61, 2.02, 20.68], [0.0, 5.65, 20.8], [3.81, 0.04, 22.07], [5.92, 3.76, 23.27], [1.7, 3.76, 23.27], [0.0, 5.75, 23.42], [0.0, 1.8, 23.2], [1.81, 0.01, 23.68], [5.8, 0.01, 23.68], [3.81, 3.96, 24.42], [7.61, 5.23, 26.15], [3.81, 6.64, 25.34], [3.81, 2.08, 25.87], [7.61, 1.34, 38.03], [5.71, 7.05, 38.03], [5.71, 1.34, 36.07], [0.0, 7.05, 36.0], [0.0, 1.34, 33.96], [5.71, 7.05, 33.96], [5.71, 1.34, 31.91], [0.0, 7.08, 31.9], [0.0, 1.35, 29.64], [5.72, 7.07, 29.86], [5.72, 1.34, 27.47], [7.61, 7.04, 27.78], [3.81, 1.34, 38.03], [1.9, 7.05, 38.03], [1.9, 1.34, 36.07], [3.81, 7.05, 36.0], [3.81, 1.34, 33.96], [1.91, 7.05, 33.96], [1.91, 1.34, 31.91], [3.81, 7.04, 31.92], [3.81, 1.35, 29.88], [1.89, 7.07, 29.86], [1.89, 1.33, 27.46], [3.81, 7.09, 27.9], [7.61, 5.15, 38.03], [5.71, 3.24, 38.03], [5.71, 5.15, 36.07], [0.0, 3.25, 36.0], [0.0, 5.15, 33.96], [5.71, 3.24, 33.96], [5.73, 5.14, 31.92], [0.0, 3.21, 31.89], [0.0, 5.15, 29.87], [5.72, 3.24, 29.84], [5.63, 5.17, 27.78], [0.0, 3.28, 27.73], [3.81, 5.15, 38.03], [1.9, 3.24, 38.03], [1.9, 5.15, 36.07], [3.81, 3.25, 36.0], [3.81, 5.15, 33.96], [1.91, 3.24, 33.96], [1.89, 5.14, 31.92], [3.81, 3.24, 31.93], [3.81, 5.14, 29.89], [1.89, 3.24, 29.84], [1.99, 5.17, 27.78], [3.8, 3.27, 27.89]], "relaxed_positions_A": [[5.64, 0.52, 6.77], [3.84, 1.77, 7.54], [2.02, 3.24, 7.22], [6.57, 0.06, 8.91], [3.93, 5.58, 9.66], [3.9, 1.94, 10.08], [1.96, 3.84, 9.66], [5.65, 3.88, 10.27], [7.51, 2.09, 10.02], [7.6, 5.63, 9.91], [3.84, 7.39, 11.32], [5.9, 3.85, 12.75], [1.86, 3.84, 12.4], [0.11, 5.74, 12.6], [0.07, 1.94, 12.61], [1.84, 0.02, 12.69], [5.88, 7.59, 12.68], [3.81, 3.81, 13.96], [0.0, 1.8, 15.23], [0.0, 5.81, 15.23], [5.71, 0.0, 15.3], [1.9, 0.0, 15.3], [3.81, 5.81, 15.38], [3.81, 1.8, 15.38], [7.61, 3.81, 16.65], [2.01, 0.0, 17.92], [5.61, 0.0, 17.92], [3.81, 1.9, 17.99], [3.81, 5.71, 17.99], [5.61, 3.81, 18.07], [2.01, 3.81, 18.07], [0.0, 0.0, 19.34], [3.81, 5.58, 20.63], [3.81, 2.0, 20.61], [1.9, 3.79, 20.71], [5.71, 3.79, 20.71], [7.61, 1.99, 20.73], [0.0, 5.59, 20.8], [3.81, -0.01, 22.02], [5.84, 3.69, 23.36], [1.78, 3.69, 23.36], [0.0, 5.66, 23.43], [0.0, 1.78, 23.32], [1.84, -0.08, 23.57], [5.78, -0.08, 23.57], [3.81, 3.7, 24.77], [7.61, 5.4, 26.08], [3.81, 6.49, 25.12], [3.81, 1.62, 26.08], [7.61, 1.55, 37.92], [5.71, 7.26, 37.92], [5.71, 1.55, 35.96], [-0.0, 7.26, 35.89], [-0.0, 1.55, 33.85], [5.71, 7.26, 33.85], [5.7, 1.55, 31.8], [0.0, 7.28, 31.79], [0.0, 1.56, 29.66], [5.71, 7.27, 29.74], [5.86, 1.56, 27.59], [7.61, 7.21, 27.71], [3.8, 1.55, 37.92], [1.9, 7.26, 37.92], [1.9, 1.55, 35.96], [3.8, 7.26, 35.89], [3.81, 1.55, 33.85], [1.9, 7.26, 33.85], [1.91, 1.55, 31.8], [3.81, 7.24, 31.78], [3.81, 1.56, 29.74], [1.9, 7.27, 29.74], [1.75, 1.56, 27.59], [3.81, 7.35, 27.69], [7.61, 5.36, 37.92], [5.71, 3.45, 37.92], [5.71, 5.36, 35.96], [-0.0, 3.46, 35.89], [-0.0, 5.36, 33.85], [5.71, 3.45, 33.85], [5.72, 5.36, 31.8], [0.0, 3.43, 31.79], [0.0, 5.36, 29.77], [5.71, 3.46, 29.73], [5.61, 5.35, 27.64], [0.0, 3.52, 27.68], [3.8, 5.36, 37.92], [1.9, 3.45, 37.92], [1.9, 5.36, 35.96], [3.8, 3.46, 35.89], [3.81, 5.36, 33.85], [1.9, 3.45, 33.85], [1.89, 5.36, 31.8], [3.81, 3.47, 31.78], [3.81, 5.36, 29.66], [1.9, 3.46, 29.73], [2.0, 5.35, 27.64], [3.81, 3.41, 27.68]], "largest_force_eV_per_A": 0.027}, "notes_on_the_results": {"warnings": ["Alone, the slab of MgIn₂S₄ has states deep in its gap, as a face that isn't fully reconstructed does. Its bare levels, the dipole and the work may therefore be far from a real surface's, and so may the line-up where the crystals hardly bond.", "The joined cell has rearranged, moving an atom of In in MgIn₂S₄ by 2.4 Å, and another search could end elsewhere.", "Alone, the slab of MgIn₂S₄ has rearranged, moving an atom of S by 3.5 Å. Its bare levels are that slab's, and the work is measured against it."]}, "run_times": ["structure search with the learned potential PET-MAD and D3 (97 atoms): 212 s on 16 vCPUs (AMD EPYC).", "r²SCAN+rVV10 potentials and edges of a bulk crystal in our DFT code (14 atoms): 9 s on 16 vCPUs (AMD EPYC).", "HSE06 band edges of a bulk crystal in our DFT code (14 atoms): 21 s on 16 vCPUs (Intel Xeon).", "r²SCAN+rVV10 relaxation of a slab in our DFT code, 5 runs (48 to 97 atoms): 31 to 320 s each on 16 vCPUs (AMD EPYC).", "r²SCAN+rVV10 single point of a slab in our DFT code, 5 runs (48 to 97 atoms): 26 to 153 s each on 16 vCPUs (AMD EPYC, Intel Xeon)."]}